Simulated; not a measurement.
{"material": "Pnma TiSi(210) on P6₃mc ZnO(10-10)", "family": "metals on semiconductors and insulators", "design": {"substrate": "ZnO", "film": "TiSi", "fit": 1}, "method": "One abrupt interface between two stoichiometric slabs in vacuum, at 0 K, with the film strained to the substrate. Indices are on the axes of each space group's standard setting. Each crystal was relaxed beforehand in r²SCAN+rVV10 in VASP. The learned potential PET-MAD ranked its faces and endings, and with D3 chose the arrangement, and but for magnetic metals and some other magnets set the film's thinning and inner displacements and each slab's far face, which DFT holds as they are. r²SCAN+rVV10 in our DFT code (PAW, 480 eV, dipole correction) relaxed up to 6 Å on each side of the interface, and the same atoms of each slab alone, for up to three pairs of endings. The values are those of the pair with the highest work of separation less the cost of its two cuts, which is the potential's less what the bare slabs gain in DFT. Band edges are those of the unstrained bulk crystals in HSE06, plus any spin–orbit shift from r²SCAN in VASP, lined up by the atoms' potentials in each slab's middle, and followed to the interface along any field there.", "check_against_measurements": {"summary": "The barriers were compared with published measurements on 249 pairs, whatever face was measured and with a pair's two barriers related by its measured gap, and were 0.45 eV off for electrons and 0.53 for holes (root mean square), with the largest misses on wide gaps. Their differences between two substrates under one metal beat predicting none, though for electrons only narrowly without the gaps of over 5 eV, but those between two metals on one substrate didn't: they were 0.44 eV off against 0.38, though 70% of those measured at 0.2 eV or more had the right sign. The works were compared with those of 62 pairs, mostly from liquid drops on ceramics or glass and then raised by 28% (the median by which the solid metals' calculated surface energies exceed their liquids' measured surface tensions), and were 0.76 J/m² too high on average, most of all on nitrides, SiC and diamond, and their differences were worse than predicting none (1.04 against 0.54 J/m²). The dipole is unchecked. Where two metals' barriers were calculated to differ by 0.65 eV or more, the measured difference was typically a third of that, so a ranking of metals is the calculation's, and may not hold in real contacts. The 25 electron barriers that were calculated at 0.6 eV or less, with 1.5 eV or more for holes, were 0.5 eV too low on average. About a fifth of the library was added after this comparison: most of its magnets, ordered alloys and semimetals, every crystal of over 24 atoms, and those with Pr, Nd or a noble gas. Eleven electron barriers with those metals, seven of them Cr's, were then 0.77 eV off, or 0.43 without Cr on BN, which was 2.2 eV too low. Three more were stopped unfinished.", "properties": {"electron barrier": {"bar": "missed, with an error in a change of substrate of 0.63 eV, against a bar of 0.40 and 1.31 for predicting no change", "least_change_taken_as_resolved": "0.65 eV"}, "hole barrier": {"bar": "missed, with an error in a change of substrate of 0.80 eV, against a bar of 0.40 and 1.71 for predicting no change", "least_change_taken_as_resolved": "0.8 eV"}}, "failed": {"a barrier's change between two metals on one substrate": "an error of 0.44 eV, against a bar of 0.40 and 0.38 for predicting no change", "work of separation": "an error in a change of 1.04 J/m², against a bar of 0.45 and 0.54 for predicting no change"}}, "known_limit": "Against measurements of liquid metals on crystals with a gap, this method's works of separation did worse than predicting no change. They are those of ideal, clean faces, and can be many times the measured ones, above all on diamond, SiC and nitrides.", "warnings": ["Nothing tests how far the two crystals would react in time, or whether this interface could be grown. Other faces, endings or oxygen contents can give very different values."], "caution": "Some of these results are doubtful; see the notes after them.", "substrate": {"formula": "ZnO", "space_group": "P6_3mc", "lattice_lengths_A": [3.232, 3.232, 5.202], "face": "(10-10)", "cells_in_the_ending": 1, "outer_planes_before_relaxing": "ZnO, ZnO at 0.9 Å, ZnO at 2.8 Å", "on_the_relaxed_bare_face": "each element's outermost atom lies at a depth of 0.0 Å for O and 0.3 Å for Zn", "hse06_gap_eV": 2.52, "r2scan_rvv10_gap_without_spin_orbit_coupling_eV": 1.19, "spin_orbit_coupling_included": true, "bare_ionisation_energy_eV": 7.07, "bare_electron_affinity_eV": 4.55}, "film": {"formula": "TiSi", "space_group": "Pnma", "lattice_lengths_A": [6.5, 3.627, 4.988], "face": "(210)", "cells_in_the_ending": 1, "outer_planes_before_relaxing": "Ti₂Si₂, Ti₂Si₂ at 0.7 Å, Ti₂Si₂ at 2.5 Å", "on_the_relaxed_bare_face": "each element's outermost atom lies at a depth of 0.0 Å for Si and 0.4 Å for Ti", "note": "The lattice lengths are the unstrained crystal's, and the bare levels the strained film's.", "bare_work_function_eV": 4.52}, "fit": "1 cell of TiSi(210) on 3 of ZnO(10-10), with [001] along [0001], in 50.4 Å² and 136 atoms; the film is strained by +4.3% and −0.4% in the plane and −0.7% along its normal", "values": {"electron_barrier_eV": 0.02, "hole_barrier_eV": 2.5, "work_of_separation_J_per_m2": 1.85, "shortest_distance_across_A": 1.77, "interface_dipole_eV": -0.05}, "standard_errors": {"electron_barrier_eV": 0.2, "hole_barrier_eV": 0.2, "interface_dipole_eV": 0.2}, "definitions": {"electron_barrier_eV": "The substrate's conduction edge less the Fermi level.", "hole_barrier_eV": "The Fermi level less the substrate's valence edge.", "work_of_separation_J_per_m2": "The energy to part the interface into two relaxed slabs, with the film still strained.", "shortest_distance_across_A": "The shortest distance between an atom of the substrate and one of the film.", "interface_dipole_eV": "How far joining raises the film's levels against the substrate's, from where a common vacuum level puts them.", "standard_errors": "Rough allowances for tied endings, a field in a slab, charge in r²SCAN's bands or a semimetal's gap on the k-mesh. They aren't statistical, and leave out the method's own error."}, "search": ["the learned potential PET-MAD, with D3's dispersion, relaxed 32 placings, and has a work of separation of 2.09 J/m² for this one", "ZnO ends, before relaxing and in one cell of its face, in ZnO, ZnO at 0.9 Å, ZnO at 2.8 Å", "TiSi ends, before relaxing and in one cell of its face, in Ti₂Si₂, Ti₂Si₂ at 0.7 Å, Ti₂Si₂ at 2.5 Å"], "other_endings": [], "bonding": "shortest distance across 1.77 Å (Si–O, the film's atom first); contacts within 1.17 times their covalent radii and 0.7 Å of both atoms' shortest: Si–O 2.0 per nm² at 1.77 Å, Ti–O 4.0 per nm² at 1.94–2.48 Å, Si–Zn 4.0 per nm² at 2.45–2.50 Å, Ti–Zn 9.9 per nm² at 2.71–3.17 Å", "structure": {"cell_A": [[0.0, 5.202, 0.0], [-9.696, 0.0, 0.0], [0.0, 0.0, 46.08]], "symbols": "Zn O Zn O Zn O Zn O Zn O Zn O Zn O Zn O Zn O Zn O Zn O Zn O Zn O Zn O Zn O Zn O Zn O Zn O Zn O Zn O Zn O Zn O Zn O Zn O Zn O Zn O Zn O Zn O Zn O Zn O Zn O Zn O Zn O Zn O Zn O Zn O Zn O Zn O Zn O Zn O Zn O Zn O Zn O Zn O Zn O Zn O Zn O Zn O Si Si Ti Ti Ti Ti Si Si Si Si Ti Ti Ti Ti Si Si Si Si Ti Ti Ti Ti Si Si Si Si Ti Ti Ti Ti Si Si Si Si Ti Ti Ti Ti Si Si", "substrate_atoms": 96, "positions_from_the_learned_potential_A": [[-4.86, 5.03, 6.98], [-4.85, 3.22, 6.65], [-3.23, 2.61, 7.45], [-3.24, 0.64, 7.58], [-3.23, 5.19, 9.48], [-3.23, 3.23, 9.41], [-4.85, 2.62, 10.33], [-4.85, 0.64, 10.36], [-4.85, 0.0, 12.21], [-4.85, 3.23, 12.21], [-3.23, 2.6, 13.15], [-3.23, 0.63, 13.15], [-3.23, 0.0, 15.01], [-3.23, 3.23, 15.01], [-4.85, 2.6, 15.95], [-4.85, 0.63, 15.95], [-4.85, 0.0, 17.81], [-4.85, 3.23, 17.81], [-3.23, 2.6, 18.75], [-3.23, 0.63, 18.75], [-3.23, 0.0, 20.61], [-3.23, 3.23, 20.61], [-4.85, 2.6, 21.54], [-4.85, 0.63, 21.54], [-4.83, 0.01, 23.4], [-4.85, 3.23, 23.43], [-6.47, 2.58, 24.31], [-6.45, 0.6, 24.38], [-3.29, 0.11, 26.28], [-3.24, 3.31, 26.22], [-4.89, 2.76, 27.13], [-4.88, 0.82, 27.22], [-1.62, 5.03, 6.98], [-1.62, 3.22, 6.65], [-0.0, 2.61, 7.45], [-0.01, 0.64, 7.58], [-0.0, 5.19, 9.48], [-0.0, 3.23, 9.41], [-1.62, 2.62, 10.33], [-1.62, 0.64, 10.36], [-1.62, 0.0, 12.21], [-1.62, 3.23, 12.21], [-0.0, 2.6, 13.15], [-0.0, 0.63, 13.15], [-0.0, 0.0, 15.01], [-0.0, 3.23, 15.01], [-1.62, 2.6, 15.95], [-1.62, 0.63, 15.95], [-1.62, 0.0, 17.81], [-1.62, 3.23, 17.81], [-0.0, 2.6, 18.75], [-0.0, 0.63, 18.75], [-0.0, 0.0, 20.61], [-0.0, 3.23, 20.61], [-1.62, 2.6, 21.54], [-1.62, 0.63, 21.54], [-1.66, 0.0, 23.39], [-1.63, 3.23, 23.42], [-3.24, 2.62, 24.34], [-3.23, 0.65, 24.4], [-9.63, 5.07, 26.02], [-0.03, 3.12, 26.17], [-1.65, 2.71, 27.26], [-1.49, 0.56, 27.07], [-8.09, 5.03, 6.98], [-8.08, 3.22, 6.65], [-6.47, 2.61, 7.45], [-6.47, 0.64, 7.58], [-6.47, 5.19, 9.48], [-6.47, 3.23, 9.41], [-8.08, 2.62, 10.33], [-8.08, 0.64, 10.36], [-8.08, 0.0, 12.21], [-8.08, 3.23, 12.21], [-6.46, 2.6, 13.15], [-6.46, 0.63, 13.15], [-6.46, 0.0, 15.01], [-6.46, 3.23, 15.01], [-8.08, 2.6, 15.95], [-8.08, 0.63, 15.95], [-8.08, 0.0, 17.81], [-8.08, 3.23, 17.81], [-6.46, 2.6, 18.75], [-6.46, 0.63, 18.75], [-6.46, 0.0, 20.61], [-6.46, 3.23, 20.61], [-8.08, 2.6, 21.54], [-8.08, 0.63, 21.54], [-8.03, 5.18, 23.37], [-8.09, 3.21, 23.41], [-0.01, 2.56, 24.27], [-9.68, 0.59, 24.27], [-6.38, 5.19, 26.24], [-6.57, 3.22, 26.16], [-8.15, 2.59, 27.2], [-8.1, 0.52, 27.11], [-8.45, 2.59, 39.43], [-3.6, 1.53, 39.43], [-6.11, 1.38, 38.98], [-1.26, 2.74, 38.98], [-8.94, 0.1, 38.61], [-4.09, 4.01, 38.62], [-6.68, 4.04, 38.77], [-1.83, 0.07, 38.77], [-5.79, 2.68, 36.88], [-0.94, 1.43, 36.88], [-3.5, 1.42, 36.78], [-8.35, 2.69, 36.78], [-6.35, 0.12, 36.31], [-1.5, 3.99, 36.32], [-4.05, 4.13, 36.12], [-8.9, 5.19, 36.12], [-3.15, 2.62, 34.51], [-7.99, 1.5, 34.51], [-0.87, 1.4, 34.35], [-5.71, 2.7, 34.35], [-3.7, 0.1, 33.9], [-8.55, 4.01, 33.9], [-1.42, 4.1, 33.76], [-6.26, 0.01, 33.76], [-0.5, 2.61, 32.14], [-5.37, 1.47, 32.08], [-7.92, 1.39, 31.95], [-3.07, 2.7, 31.96], [-1.07, 0.1, 31.49], [-5.93, 3.96, 31.55], [-8.49, 4.1, 31.32], [-3.63, 0.02, 31.39], [-7.56, 2.6, 29.65], [-2.7, 1.44, 29.68], [-5.23, 1.3, 29.48], [-0.46, 2.78, 29.67], [-8.14, 0.14, 29.0], [-3.27, 3.93, 29.3], [-5.8, 4.01, 29.03], [-1.03, 0.04, 28.69]], "relaxed_positions_A": [[-4.86, 5.03, 6.98], [-4.85, 3.22, 6.65], [-3.23, 2.61, 7.45], [-3.24, 0.64, 7.58], [-3.23, 5.19, 9.48], [-3.23, 3.23, 9.41], [-4.85, 2.62, 10.33], [-4.85, 0.64, 10.36], [-4.85, 0.0, 12.21], [-4.85, 3.23, 12.21], [-3.23, 2.6, 13.15], [-3.23, 0.63, 13.15], [-3.23, 0.0, 15.01], [-3.23, 3.23, 15.01], [-4.85, 2.6, 15.95], [-4.85, 0.63, 15.95], [-4.85, 0.0, 17.81], [-4.85, 3.23, 17.81], [-3.23, 2.6, 18.75], [-3.23, 0.63, 18.75], [-3.23, 0.0, 20.61], [-3.23, 3.23, 20.61], [-4.85, 2.6, 21.54], [-4.85, 0.63, 21.54], [-4.83, 0.01, 23.42], [-4.86, 3.23, 23.42], [-6.48, 2.58, 24.34], [-6.45, 0.61, 24.36], [-3.27, 0.12, 26.28], [-3.24, 3.33, 26.22], [-4.9, 2.77, 27.14], [-4.86, 0.85, 27.14], [-1.62, 5.03, 6.98], [-1.62, 3.22, 6.65], [-0.0, 2.61, 7.45], [-0.01, 0.64, 7.58], [-0.0, 5.19, 9.48], [-0.0, 3.23, 9.41], [-1.62, 2.62, 10.33], [-1.62, 0.64, 10.36], [-1.62, 0.0, 12.21], [-1.62, 3.23, 12.21], [0.0, 2.6, 13.15], [0.0, 0.63, 13.15], [0.0, 0.0, 15.01], [0.0, 3.23, 15.01], [-1.62, 2.6, 15.95], [-1.62, 0.63, 15.95], [-1.62, 0.0, 17.81], [-1.62, 3.23, 17.81], [0.0, 2.6, 18.75], [0.0, 0.63, 18.75], [0.0, 0.0, 20.61], [0.0, 3.23, 20.61], [-1.62, 2.6, 21.54], [-1.62, 0.63, 21.54], [-1.65, -0.01, 23.4], [-1.63, 3.23, 23.41], [-3.24, 2.63, 24.37], [-3.22, 0.65, 24.38], [-9.62, 5.09, 26.04], [-0.04, 3.14, 26.15], [-1.65, 2.73, 27.27], [-1.46, 0.59, 27.08], [-8.09, 5.03, 6.98], [-8.08, 3.22, 6.65], [-6.47, 2.61, 7.45], [-6.47, 0.64, 7.58], [-6.47, 5.19, 9.48], [-6.47, 3.23, 9.41], [-8.08, 2.62, 10.33], [-8.08, 0.64, 10.36], [-8.08, 0.0, 12.21], [-8.08, 3.23, 12.21], [-6.46, 2.6, 13.15], [-6.46, 0.63, 13.15], [-6.46, 0.0, 15.01], [-6.46, 3.23, 15.01], [-8.08, 2.6, 15.95], [-8.08, 0.63, 15.95], [-8.08, 0.0, 17.81], [-8.08, 3.23, 17.81], [-6.46, 2.6, 18.75], [-6.46, 0.63, 18.75], [-6.46, 0.0, 20.61], [-6.46, 3.23, 20.61], [-8.08, 2.6, 21.54], [-8.08, 0.63, 21.54], [-8.03, 5.18, 23.38], [-8.09, 3.21, 23.4], [-0.01, 2.56, 24.29], [-9.68, 0.59, 24.26], [-6.38, 5.2, 26.25], [-6.6, 3.23, 26.17], [-8.18, 2.59, 27.24], [-8.09, 0.53, 27.11], [-8.5, 2.59, 39.48], [-3.66, 1.53, 39.48], [-6.17, 1.38, 39.04], [-1.32, 2.74, 39.04], [-9.0, 0.1, 38.67], [-4.15, 4.02, 38.67], [-6.73, 4.04, 38.83], [-1.88, 0.08, 38.82], [-5.84, 2.68, 36.94], [-0.99, 1.44, 36.94], [-3.55, 1.42, 36.83], [-8.4, 2.7, 36.83], [-6.4, 0.13, 36.37], [-1.56, 3.99, 36.37], [-4.11, 4.13, 36.18], [-8.96, 5.19, 36.18], [-3.21, 2.62, 34.56], [-8.05, 1.5, 34.56], [-0.92, 1.4, 34.4], [-5.77, 2.7, 34.4], [-3.75, 0.11, 33.96], [-8.6, 4.01, 33.96], [-1.47, 4.11, 33.79], [-6.32, 0.02, 33.81], [-0.52, 2.62, 32.18], [-5.38, 1.48, 32.15], [-7.94, 1.39, 31.99], [-3.1, 2.72, 32.0], [-1.05, 0.11, 31.51], [-5.91, 3.96, 31.6], [-8.48, 4.1, 31.36], [-3.62, 0.05, 31.44], [-7.55, 2.61, 29.65], [-2.7, 1.44, 29.68], [-5.24, 1.29, 29.56], [-0.46, 2.81, 29.7], [-8.12, 0.13, 29.01], [-3.24, 3.93, 29.38], [-5.76, 4.03, 29.05], [-1.04, 0.03, 28.7]], "largest_force_eV_per_A": 0.016}, "notes_on_the_results": {"warnings": ["The Fermi level has reached r²SCAN's own conduction band, whose carriers hold it back, so the barriers are less sure. The edges are read just behind the relaxed atoms."]}, "run_times": ["structure search with the learned potential PET-MAD and D3 (136 atoms): 274 s on 16 vCPUs (AMD EPYC).", "r²SCAN+rVV10 potentials and edges of a bulk crystal in our DFT code (4 atoms): 4 s on 16 vCPUs (AMD EPYC).", "HSE06 band edges of a bulk crystal in our DFT code (4 atoms): 13 s on 16 vCPUs (Intel Xeon).", "r²SCAN+rVV10 relaxation of a slab in our DFT code, 3 runs (40 to 136 atoms): 35 to 222 s each on 16 vCPUs (AMD EPYC).", "r²SCAN+rVV10 single point of a slab in our DFT code, 3 runs (40 to 136 atoms): 36 to 268 s each on 16 vCPUs (AMD EPYC, Intel Xeon)."]}